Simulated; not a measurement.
{"property": "segregation of a dopant, solute or vacancy to a planar fault", "host": "Rh", "host_structure": "fcc", "fault": "top of the slip by 1/6[1 1 -2] on (1 1 1)", "guest": "Nb on a site of Rh", "series": ["Guests on sites of Rh at the top of the slip by 1/6[1 1 -2] on (1 1 1) in fcc Rh"], "definition": "A segregation energy is that of the cell with the guest at a site, less that with it at the reference, 9.9 Å from the fault's middle. A negative one means that the fault binds the guest. The crystal has slipped by 0.56 of the vector, where its energy is highest, so a negative one lowers the barrier to slip.", "method": "r²SCAN, with plane waves and PAW, in a fixed periodic cell of 120 sites, in which the faults lie 22 Å apart and the guest 9.3 Å from its images. The learned potential PET-MAD, which knows no charge, relaxed 15 starts, with the guest or its neighbours pushed off each site. r²SCAN relaxed every atom, from each ideal site, keeping each start's symmetry, with each atomic plane's centre held sideways. The plane waves faded out smoothly about a cutoff of 450 eV, with Gaussian smearing of 0.2 eV, and energies are taken to zero width. It was relaxed on 4×4×1 k-points, and its energy is on 7×7×2. The DFT code's search for lower electronic states ran on each final structure, on the coarser mesh, and included magnetic ones. PBEsol and RPBE repeated the main sites as single points on r²SCAN's structures, at 360 and 360 eV. The structures were scaled by 0.995 for PBEsol and 1.014 for RPBE, which brings the pure host to that functional's own volume. There is no spin–orbit coupling, and no vibration or temperature. Neighbours are listed out to 3.28 Å, or to 1.22 times the nearest one's distance if that is more.", "known_errors": "These segregation energies haven't been checked against measurements. Wider or longer cells, or denser k-meshes, moved the energies of ten substitutional solutes in nonmagnetic elemental metals by 0.005 eV (5%) on average, and at most by 0.02. Larger cells weren't tried in compounds. A search with three times the starts and no symmetry changed one of 13 cases drawn at random, none of them an interstitial, by over 0.01 eV. That was Ni in TiN, by 0.06, which can leave its site in several directions. A metal's expansion is an estimate, corrected by the finer mesh's stress and a guessed stiffness, and can differ by 0.05 Å from its relaxed structure's.", "segregation_energy_on_the_site_nearest_the_fault's_middle_eV": {"r2SCAN": -0.009, "PBEsol": -0.023, "RPBE": -0.001}, "agreement": "A method is within 0.01 of zero, so the sign is unsure. They span 0.022, or 200% of their mean size.", "lowest_site_near_the_fault": {"height_ang": -3.32, "segregation_energy_eV": {"r2SCAN": -0.153, "PBEsol": -0.146, "RPBE": -0.135}}, "sites": [{"height_ang": -1.14, "segregation_energy_eV": {"r2SCAN": -0.009, "PBEsol": -0.023, "RPBE": -0.001}, "r2SCAN": {"without_the_guest": {"neighbours_ang": "2 Rh at 2.649, 3 Rh at 2.680, 6 Rh at 2.688, 1 Rh at 3.193", "bader_charge_e": -0.01}, "neighbours_ang": "2 Rh at 2.630, 2 Rh at 2.678, 2 Rh at 2.690, 2 Rh at 2.705, 3 Rh at 2.720, 1 Rh at 3.121", "move_off_the_site_ang": 0.07, "bader_charge_e": 1.5, "segregation_on_the_coarser_mesh_eV": -0.028}}, {"height_ang": -3.32, "segregation_energy_eV": {"r2SCAN": -0.153, "PBEsol": -0.146, "RPBE": -0.135}, "r2SCAN": {"without_the_guest": {"neighbours_ang": "3 Rh at 2.680, 9 Rh at 2.687", "bader_charge_e": 0.01}, "neighbours_ang": "2 Rh at 2.662, 3 Rh at 2.673, 4 Rh at 2.686, 2 Rh at 2.718, 1 Rh at 2.732", "move_off_the_site_ang": 0.05, "bader_charge_e": 1.52, "segregation_on_the_coarser_mesh_eV": -0.165}}, {"height_ang": -5.52, "segregation_energy_eV": {"r2SCAN": 0.018}, "r2SCAN": {"without_the_guest": {"neighbours_ang": "12 Rh at 2.687", "bader_charge_e": 0.0}, "neighbours_ang": "4 Rh at 2.681, 3 Rh at 2.686, 5 Rh at 2.691", "move_off_the_site_ang": 0.0, "bader_charge_e": 1.51, "segregation_on_the_coarser_mesh_eV": 0.016}}, {"height_ang": -7.71, "segregation_energy_eV": {"r2SCAN": 0.019}, "r2SCAN": {"without_the_guest": {"neighbours_ang": "12 Rh at 2.688", "bader_charge_e": 0.0}, "neighbours_ang": "6 Rh at 2.683, 5 Rh at 2.692, 1 Rh at 2.695", "move_off_the_site_ang": 0.0, "bader_charge_e": 1.51, "segregation_on_the_coarser_mesh_eV": 0.02}}, {"height_ang": -9.91, "role": "the reference", "stands_at_eV": 0.0, "r2SCAN": {"without_the_guest": {"neighbours_ang": "12 Rh at 2.688", "bader_charge_e": 0.0}, "neighbours_ang": "6 Rh at 2.682, 6 Rh at 2.692", "move_off_the_site_ang": 0.0, "bader_charge_e": 1.51}}], "change_in_the_fault's_energy_for_each_percent_of_those_sites_mJ_per_m2": {"about": "It's an estimate for dilute guests spread at random, with no segregation. One part sums the energies on the 6 atomic planes of Rh nearest the fault, and is uncertain by about 2.9, from the reference alone. The other is from the fault's own stress, as each per cent changes the lattice by +0.083%, taken as alike along all axes.", "r2SCAN": -7.6, "its_parts": {"from_the_sites": -7.4, "from_the_lattice": -0.3}}, "relaxation_volume_at_the_reference_from_the_cell's_pressure_r2SCAN_ang3": 3.4, "clean_fault_r2SCAN": {"energy_mJ_per_m2": 496, "expansion_along_the_normal_ang": 0.06, "volume_for_each_site_ang3": 13.77}, "perfect_crystal_r2SCAN": {"space_group": "Fm-3m (225)", "unstrained_cell_to_which_the_indices_refer": {"a_ang": 3.801, "b_ang": 3.801, "c_ang": 3.801, "alpha": 90.0, "beta": 90.0, "gamma": 90.0}, "bulk_modulus_at_fixed_shape_and_sites_GPa": 281}, "structures_r2SCAN": {"about": "The atoms are those nearest the guest, in Å from it, with z along the fault's normal.", "cell_ang": [[8.063, -4.655, 0.0], [0.0, 9.311, 0.0], [-0.591, 1.21, 22.007]], "at_a_height_of_-1.14_ang": ["Nb 0.000 0.000 0.000", "Rh -0.582 1.252 2.237", "Rh 0.792 -1.129 2.240", "Rh -2.676 0.019 -0.086", "Rh -1.324 -2.326 -0.086", "Rh 1.354 -2.323 -0.061", "Rh -1.336 2.335 -0.065", "Rh 2.703 0.013 -0.076", "Rh 1.362 2.336 -0.077", "Rh 1.349 -0.765 -2.233", "Rh 0.011 1.552 -2.234", "Rh -1.325 -0.764 -2.251", "Rh -1.919 -1.107 2.198", "Rh 2.098 1.212 2.218", "Rh 0.016 -3.095 -2.253", "Rh -2.674 1.563 -2.254", "Rh 2.700 1.560 -2.250", "Rh -0.580 -3.438 2.213", "Rh -3.268 1.218 2.214", "Rh 3.451 -1.105 2.213", "Rh 0.768 3.542 2.213", "Rh -0.578 -0.333 4.398", "Rh 2.105 -3.442 2.219", "Rh -1.928 3.545 2.218", "Rh -4.012 -2.316 -0.066", "Rh 0.014 -4.649 -0.068", "Rh -4.021 2.337 -0.068", "Rh -2.677 -3.094 -2.257", "Rh 2.703 -3.094 -2.251", "Rh -1.328 3.889 -2.252"], "at_the_reference": ["Nb 0.000 0.000 0.000", "Rh -1.341 -2.322 0.000", "Rh 1.341 2.323 0.000", "Rh 1.342 -2.322 0.001", "Rh 2.683 0.001 0.001", "Rh -2.683 0.001 -0.001", "Rh -1.342 2.324 -0.001", "Rh 1.344 -0.775 -2.200", "Rh 0.000 -1.551 2.200", "Rh -1.344 0.776 2.200", "Rh -1.344 -0.776 -2.200", "Rh 0.000 1.553 -2.200", "Rh 1.345 0.777 2.201", "Rh 0.000 -3.102 -2.195", "Rh 2.688 1.552 -2.195", "Rh -2.687 -1.551 2.196", "Rh 2.687 -1.551 2.196", "Rh -2.688 1.552 -2.196", "Rh 0.000 3.104 2.195", "Rh -4.032 -2.327 0.000", "Rh 0.000 -4.655 0.000", "Rh 4.032 -2.327 0.000", "Rh 4.033 -0.778 -2.197", "Rh -2.691 -3.102 -2.198", "Rh 2.691 -3.103 -2.197", "Rh 1.343 0.776 -4.393", "Rh 2.691 3.103 2.198", "Rh -1.342 3.883 -2.198", "Rh 0.000 -1.550 -4.394", "Rh 1.342 -3.882 2.198"]}, "run_times": ["r²SCAN relaxation of the perfect crystal, in the DFT code (1 atoms): 13 s on 8 vCPUs (AMD EPYC).", "r²SCAN single points of the perfect crystal, in the DFT code (10 atoms): 175 s on 8 vCPUs (AMD EPYC).", "r²SCAN relaxations and single points along a slip, in the DFT code, 2 runs (10 atoms): 179 to 1,861 s each on 16 vCPUs (AMD EPYC).", "a search of a guest's sites and forms on the learned potential PET-MAD (120 atoms): 42 s on 16 vCPUs (AMD EPYC).", "r²SCAN runs of the wide cell without a guest, in the DFT code, 2 runs (120 atoms): 231 to 1,125 s each on 16 vCPUs (AMD EPYC).", "r²SCAN relaxation and single point of a guest at one site, in the DFT code, 5 runs (120 atoms): 1,320 to 4,507 s each on 16 vCPUs (AMD EPYC, Intel Xeon).", "PBEsol search for the perfect crystal's volume, in the DFT code (1 atoms): 7 s on 8 vCPUs (AMD EPYC).", "PBEsol single points on r²SCAN's structures, in the DFT code, 3 runs (120 atoms): 919 to 1,848 s each on 16 vCPUs (Intel Xeon).", "RPBE search for the perfect crystal's volume, in the DFT code (1 atoms): 8 s on 8 vCPUs (AMD EPYC).", "RPBE single points on r²SCAN's structures, in the DFT code, 3 runs (120 atoms): 907 to 2,646 s each on 16 vCPUs (Intel Xeon)."]}